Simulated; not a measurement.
{"formula": "PdGe4", "space_group": "P4/nbm", "property": "phonon-limited electrical resistivity", "method": {"name": "An attempt at harmonic phonons and their coupling to the electrons by linear response in r²SCAN, without spin–orbit coupling", "program": "dft", "known_error": "In our tests, several metals that have been made had an imaginary phonon in PBEsol, and of the 48 that didn't, three had one in r²SCAN."}, "notes": ["The second relaxation and the linear response have no dispersion forces."], "caution": "The crystal's structure or ground state is in some doubt; see the notes after the results.", "structure": {"origin_choice": 2, "cell": {"a": 5.743, "c": 5.47}, "sites": [["Pd", "2a", 0.25, 0.25, 0], ["Ge", "8m", 0.0619, 0.9381, 0.2824]], "relaxed_in": "r²SCAN+rVV10", "starting_structure": "a guess, made by putting other elements into a structure that a learned potential had relaxed, and scaling its cell"}, "values": {"resistivity_300K_microohm_cm": null}, "ground_state": {"method": "r²SCAN+rVV10", "program": "dft", "energy_above_hull_meV_per_atom": 253, "magnetic_order": "none"}, "notes_on_the_results": {"notes": ["No value is given. In r²SCAN it has an imaginary harmonic phonon, of 6.9i meV at Γ. The crystal may distort, or be held by its atoms' own motion, or the functional may be wrong. In that phonon, Ge has 98% of the atoms' mean square displacement. That displacement is 98% in the plane of a and b. Of the mean square motion between Ge and its nearest neighbours (Pd and Ge), nearly all is across the bonds. For the linear response, the crystal was first relaxed again in r²SCAN, where its volume is 1.2% larger.", "The remaining notes are on the crystal's structure and ground state.", "The crystal's strongest bonds, judged by their lengths, formed layers before its relaxation, and now form a three-dimensional network.", "Another structure of this formula, one built by analogy in space group Ccce, lies 31 meV per atom below the crystal."]}, "run_times": {"this_property": ["r²SCAN single point, 2 runs (10 atoms): 7 s (48 k-points) and 13 s (490 k-points) on 4 vCPUs (AMD EPYC).", "r²SCAN relaxation (10 atoms, 200 k-points, 6 steps): 15 s on 4 vCPUs (AMD EPYC).", "r²SCAN DFPT electron–phonon coupling with its ground state, Boltzmann resistivity and Eliashberg equations, stopped early after an imaginary phonon (10 atoms, 216 k-points, 8-point q-mesh): 82 s on 60 vCPUs (AMD EPYC).", "Together these used 84 vCPU-minutes."]}}